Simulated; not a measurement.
{"property": "local vibrational modes of a defect", "host": "silicon", "formula": "Si", "defect": "As on a site of Si paired with S on a site of Si", "symbol": "As_Si–S_Si", "charge": "+1", "space_group_of_the_host": "Fd-3m", "series": ["Local modes of S on a site of Si paired with another defect, in silicon", "Local modes of As_Si–S_Si in silicon, by charge", "Local modes of As_Si–S_Si(+1) across hosts"], "method": "Every value is calculated by DFT, and not measured, in the plane-wave PAW program VASP 6.6.1, and is in the meta-GGA r²SCAN unless it's under another method's name. The cell has 216 sites, on the lattice of r²SCAN in our DFT code, with one mean-value k-point, a cutoff of 500 eV and the PAW files As_GW, S_GW and Si. Its charge has a uniform background, and its forces no correction for that. Each run began with a rough one in PBEsol, from neutral atoms, whose mismatch in charge can set off a BRMIX warning there. The form and spin that it starts from were the lowest at this charge in HSE06, in a search of many sites, shapes and spins in our DFT code, on an earlier build, in which this charge is stable for some Fermi levels. That leaves out states whose carrier spreads into the host's bands. Such a search misses a lower form in about 4% of cases. r²SCAN relaxed that start, and moved the light atom (S#1) by ±0.02 Å along three axes. The other force constants began as the perfect supercell's in r²SCAN, with guessed springs for new bonds. Those that a local mode needs were then calculated, by further moves along it, until at least 95% of it lay along calculated moves. That analysis is by our own code. To compare methods, r²SCAN, the screened hybrid HSE06 and the GGAs PBEsol and RPBE were each set to relax the defect in a cell of 64 sites with one k-point, and to move one light atom there along its stiffest axis. All keep that one lattice. Each method's own would change its values. There is no dispersion term, spin–orbit coupling, temperature or zero-point expansion of the lattice.", "lab_check": "For modes of heavier atoms, r²SCAN passed a check against 45 measured lines in semiconductors, with none in an oxide. It found no mode for one. Its harmonic values of the rest were 2.0% off on average and 9% at worst, and its changes between defects in one host were 8% off, with the right sign in 269 of the 270 that were over 3%. HSE06 was about 2% off, and PBEsol and RPBE 3 to 4% too low. Over both H and heavier atoms, 45 isotope shifts were 4.6% off. Most of the measured lines were read in abstracts, reviews and tables, and no mode in a gap of the host's bands was among them.", "known_error": "In four defects in silicon, a 2×2×2 k-mesh changed the local modes in this cell by at most 1.3%. But it changed the two of H beside Pt by 6% and 25%, and H beside Ag didn't converge on it, so a defect with a deep level and a soft bond can be much further off. Harder PAW files at 950 eV changed 115 defects' modes by 0.5% on average and 7% at most. Moving every atom changed three defects' by at most 0.2%. A mode near a band's edge can count as local in one cell and not in another, and one can be missed if it's weakly localised, above all in a gap, or if it lies mostly on a displaced neighbour. Under 1,000 cm⁻¹ HSE06's values, which come from its forces, are now and then rough. ", "definitions": "A local mode here lies outside the perfect crystal's phonon bands (over 1% above their top, or in a gap and 2.5% clear of them), and has at least 30% of its kinetic energy on the light atoms and their neighbours. The defect's other atoms may have modes of their own, which are given apart, and only where they were calculated and lie over 2% above the bands. The point group is that of the atoms within about 3 Å of the defect, to 0.05 Å. Modes that it makes degenerate are given as one, at their mean, since the cell's shape and its k-points can split them, and can lower the point group too. Wavenumbers are harmonic unless they're called anharmonic, and are for each element's commonest isotope. Whether a mode shows in infrared absorption or Raman scattering isn't calculated. A light atom's force constants and own wavenumbers are with every other atom held, along its three principal axes, and aren't lines of a spectrum. Its quartiles are those of the wavenumbers among which its kinetic energy along that axis is shared once all atoms move. Inside the host's bands these are rough, since they rest mostly on the perfect crystal's force constants, and are no sharp lines. A small v is a vacancy.", "structure_in_r²SCAN": {"shape": "One As lies on a 4-fold site of Si, with 3 Si at 2.37 Å. One S lies 0.70 Å from a 4-fold site of Si, with 3 Si at 2.27 to 2.28 Å. Those two atoms are 3.11 Å apart.", "point_group": "C3v", "atoms_Å": {"S#1": "0.000 0.000 0.000", "Si#2": "1.050 -1.048 1.724", "Si#3": "-1.723 -1.048 -1.050", "Si#4": "1.049 1.731 -1.049", "As#5": "-1.786 1.804 1.789"}, "largest_force_left_eV/Å": 0.006}, "electrons_in_r²SCAN": {"net_spin_μB": 0, "least_gap_within_one_spin_at_the_k_point_eV": 0.97, "energies_of_other_net_spins_above_it_unrelaxed_with_64_sites_and_one_k_point_eV": {"2 μB": 1.09}}, "top_of_the_host's_phonon_bands_in_r²SCAN": "519 cm⁻¹, from the force constants of a perfect cell of 216 sites.", "local_modes": "In r²SCAN none was found about S#1, whose motion is shared among the host's own modes, or only weakly localised.", "light_atoms_in_r²SCAN": [{"atom": "S#1", "neighbours_Å": {"Si#3": 2.274, "Si#2": 2.274, "Si#4": 2.28}, "principal_axes": [{"axis": "0.71 0.01 0.70", "force_constant_eV/Å²": 11.6, "own_wavenumber_cm⁻¹": 315, "quartiles_cm⁻¹": [210, 330, 380]}, {"axis": "-0.39 -0.83 0.41", "force_constant_eV/Å²": 11.4, "own_wavenumber_cm⁻¹": 311, "quartiles_cm⁻¹": [210, 330, 370]}, {"axis": "-0.58 0.56 0.58", "force_constant_eV/Å²": 2.77, "own_wavenumber_cm⁻¹": 153, "quartiles_cm⁻¹": [80, 150, 180]}]}], "own_wavenumber_of_S#1_along_its_stiffest_axis": {"by_method_with_64_sites_and_one_k_point_cm⁻¹": {"r²SCAN": 316, "HSE06": 325, "PBEsol": 308, "RPBE": 309}, "methods'_range_as_%_of_their_mean": 5.4}, "bonds_by_method_with_64_sites_and_one_k_point_Å": {"mean from S#1 to Si#3, Si#2 and Si#4": {"r²SCAN": 2.279, "HSE06": 2.277, "PBEsol": 2.285, "RPBE": 2.29}}, "host_crystal": {"primitive_cell_Å": ["0.0000 2.7221 -2.7221", "-2.7221 -2.7221 0.0000", "0.0000 2.7221 2.7221"], "supercell_matrices": {"216 sites": [[-3, -6, -3], [-3, 0, 3], [-3, 0, -3]], "64 sites": [[-2, -4, -2], [-2, 0, 2], [-2, 0, -2]]}}, "run_times": ["r²SCAN relaxation, force constants and local modes, in VASP, in the main cell (216 atoms): 1,804 s on 32 vCPUs (AMD EPYC).", "r²SCAN relaxation and displacements, in VASP, in the small cell (64 atoms): 266 s on 16 vCPUs (Intel Xeon).", "HSE06 relaxation and displacements, in VASP, in the small cell (64 atoms): 386 s on 16 vCPUs (AMD EPYC).", "PBEsol relaxation and displacements, in VASP, in the small cell (64 atoms): 104 s on 16 vCPUs (AMD EPYC).", "RPBE relaxation and displacements, in VASP, in the small cell (64 atoms): 82 s on 16 vCPUs (AMD EPYC).", "r²SCAN single point at another spin, in VASP, in the small cell (64 atoms): 73 s on 16 vCPUs (Intel Xeon)."]}